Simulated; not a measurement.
{"formula": "La2AgSi", "space_group": "Amm2", "property": "orbital make-up of the electronic states", "method": {"name": "r²SCAN, with Löwdin's projections of the states", "program": "our DFT code", "known_error": "In our tests on 61 crystals, our DFT code and VASP agreed within 0.05 eV on a centre and 1 point on a share nine times in ten, but another choice of orbitals often changes a share by 10 to 60% of itself, and typically moves a centre by 0.1 eV, or by 0.3 for an early metal's d and 0.7 for a metal's p."}, "notes": ["Our DFT code projects the states on free atoms' orbitals, made orthogonal by Löwdin's method, and our own script averages over energy, so counts and shares are approximate.", "A shell's centre is the mean energy of the middle 80% of its filled states, over all its element's atoms, and its marks are the means around their 10% and 90% points. Its count includes its share of the bonds, so a formally empty shell has one too.", "Energies are from the Fermi level, and states are counted down to −12 eV, or −17 for La 5d and Si 3p. A shell may have gaps between its marks, so its centre is a mean and needn't be a level. Weight in a distant band can pull a mark far out, and the centre too.", "Densities of states are of both spins, and are converged to about 5%, except beside narrow peaks and in dips. Those at the Fermi level are averaged over about 0.1 eV, so beside a steep edge they take in its tail.", "The rest of the states lies in shells that aren't named, such as most elements' outer s, or in no orbital, as between the atoms. Most metals' empty p shells aren't projected on, so their neighbours' counts and shares take in part of that weight.", "The d shell of La is wide enough to take in part of the neighbours' states, so its weight in the filled states and at the Fermi level can be too high.", "The f shell of La is empty in the free atom, so its count is mixed in from other states, and its weight in the filled states and at the Fermi level depends much on the projection."], "caution": "The crystal's structure or ground state is in some doubt; see the notes after the results.", "structure": {"cell": {"a": 4.442, "b": 4.34, "c": 11.519}, "sites": [["La", "2a", 0, 0, 0], ["La", "2b", 0.5, 0, 0.2819], ["Ag", "2a", 0, 0, 0.706], ["Si", "2b", 0.5, 0, 0.5657]], "relaxed_in": "r²SCAN", "starting_structure": "a guess, made by putting other elements into a known structure and scaling its cell"}, "values": {"filled_shells": {"La 5d": {"electrons_per_atom": 2.1, "centre_eV": -1.69, "lower_mark_eV": -5.5, "upper_mark_eV": -0.2}, "La 4f": {"electrons_per_atom": 0.1, "centre_eV": -1.28, "lower_mark_eV": -4.9, "upper_mark_eV": -0.2}, "Ag 4d": {"electrons_per_atom": 9.7, "centre_eV": -5.31, "lower_mark_eV": -5.5, "upper_mark_eV": -4.9}, "Si 3p": {"electrons_per_atom": 3.1, "centre_eV": -1.67, "lower_mark_eV": -4.0, "upper_mark_eV": -0.6}}, "states_at_the_fermi_level_per_eV_per_atom": 0.64, "mean_states_per_eV_per_atom_in_ranges_from_the_fermi_level": {"−1.5 to 0 eV": 0.86, "−0.3 to 0 eV": 0.71, "0 to 0.3 eV": 0.82, "0 to 1.5 eV": 0.91}, "shares_at_the_fermi_level_percent": {"La 5d": 68, "Si 3p": 9, "La 4f": 5, "Ag 4d": 2, "the rest": 16}, "states_at_the_fermi_level_per_eV_per_atom_of_its_element": {"La 5d": 0.86, "La 4f": 0.07, "Ag 4d": 0.051, "Si 3p": 0.24}}, "ground_state": {"method": "r²SCAN", "program": "our DFT code", "energy_above_hull_meV_per_atom": 50, "magnetic_order": "ferromagnetic"}, "notes_on_the_results": {"notes": ["Within 1.5 eV of the Fermi level the density of states, per eV and atom and averaged over about 0.1 eV, is highest (1.28) at −0.75 eV. It stays above half of that from −1.43 to −0.53 eV. Within 1.5 eV of the Fermi level it is lowest (0.48) at the lower end of that range.", "The remaining notes are on the crystal's structure and ground state.", "DFT often gives a metal weak moments that the real one lacks, so this one's may not be real."]}, "run_times": {"this_property": ["Our DFT code, r²SCAN single point with density of states (4 atoms, 648 k-points, 3,840-point k-mesh for the density of states, spin-polarised): 58 s on 16 vCPUs (AMD EPYC)."]}}